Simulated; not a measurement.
{"subject": "a clean grain boundary", "material": "MoP (WC type)", "boundary": "(11-20) twin boundary", "method": "Plane-wave PAW DFT in our DFT code, at 0 K, without vibrations or spin–orbit coupling. The cell is a periodic bicrystal of 32 atoms, with two equivalent boundaries about 13 Å apart. r²SCAN relaxed its atoms (to 0.01 eV/Å, from a shaken start in place of the program's test for saddles) and its third vector, with the other two held at r²SCAN's bulk lattice. The boundary's energy is the bicrystal's excess over the perfect crystal, on the same k-points in the plane. The work of separation is the energy to part one boundary into two faces in the same repeat, so it has no plastic work and no larger reconstruction. The faces are as the cut leaves them, and may keep part of the boundary. r²SCAN relaxed the faces on a coarser mesh, and their energy is on the bicrystal's. The values in PBEsol and RPBE are single points on r²SCAN's structures, scaled evenly to each method's own bulk volume. The bicrystal's mesh has 192 k-points, a Gaussian smearing of 0.15 eV is extrapolated to none, and the smooth cutoff's middle is 450 eV in r²SCAN, 450 eV in PBEsol and 450 eV in RPBE. The search for lower electronic states was on for these energies.", "search": "Potentials only proposed the structures. 1,073 trials, many with annealing, varied the grains' slide and the boundary's number of atoms, in repeats of up to 4 coincidence cells, at the crystal's own composition. Most ran on the learned potential NEP89, and the learned potential PET-MAD ranked the best. The first two searches, which were independent, ended on the same energy. No other form came close on the potential, and r²SCAN relaxed this one. The cut is the weakest that the potential found among 15 flat and wavy ones.", "lab_check": "Our energies of conducting compounds' boundaries have no lab check, as we found no usable measurement.", "our_tests": "These are of samples from all our crystals. Of 62 boundaries searched again, about three times as long and from other seeds, 4 fell by 3 to 5% in energy and no other by over 1%. In 30, grains 1.7 times as thick changed the energy by 1.3% on average (at most 6.5%), and the excess volume by 0.03 Å (10% of its mean). Relaxing 13 again, with no symmetry and the program's own tolerances and test for saddles, left 12 within 0.5%, while one grain of the other transformed. On six, VASP's r²SCAN was within 3% of our DFT code's in the work of separation, and in the energy within 4%, or 0.003 J/m² for a twin of 0.02.", "doubts": ["Its work of separation is an upper bound, as a larger repeat or a further search may find a weaker cut."], "geometry": {"relation": "The upper grain is the lower one turned by 180° about the boundary's normal.", "disorientation_deg": 60, "lower_grain's_directions": {"x": "[1-100]", "y": "[000-1]"}, "r²SCAN_lattice_constants_A": [3.235, 3.235, 3.181], "in_series": ["twins by 180° on planes through [1-100], at 180° (twice the plane's angle to (0001))", "twins by 180° about the boundary's normal"]}, "boundary_energy_J_m2": {"r²SCAN": 0.952, "PBEsol": 1.074, "RPBE": 0.83}, "work_of_separation_J_m2": {"r²SCAN": 4.19, "PBEsol": 4.5, "RPBE": 3.61}, "agreement": "The methods agree on the sign of the boundary's energy, and span 26% of r²SCAN's value. The methods agree on the sign of the work of separation, and span 21% of r²SCAN's value.", "r²SCAN_form": {"about": "A bond joins unlike atoms within 3.07 Å, so any between like atoms go uncounted. An atom is disturbed if its nearest shells, of twelve or more atoms, lie, as a root mean square, over a tenth of the shortest bond from their places in either grain. A hole's radius is the distance from its middle to the nearest nucleus. Counts are for one boundary.", "excess_volume_A3_per_A2": 0.46, "repeat_in_coincidence_cells": 1, "repeat's_area_A2": 17.8, "the_boundary's_plane_is": "no mirror or glide plane", "disturbed_atoms_per_nm2": 44.9, "net_bonds_missing_per_nm2": 11.2, "bonds_cut_in_separation_per_nm2": 11.2, "shortest_distances_A": {"bicrystal": {"Mo–Mo": 2.96, "Mo–P": 2.36, "P–P": 3.18}, "bulk": {"Mo–Mo": 3.18, "Mo–P": 2.45, "P–P": 3.18}}, "roomiest_hole's_radius_A": {"bicrystal": 2.22, "bulk": 2.03}}, "r²SCAN_sites": {"about": "The 4 most disturbed of the boundary's unlike sites, and then the bulk's.", "columns": ["element", "height_over_the_boundary_A", "in_each_repeat", "bonds", "shortest_bond_A", "mean_bond_A", "voronoi_volume_A3", "bader_charge_e"], "rows": [["Mo", 1.18, 2, 5, 2.36, 2.43, 15.3, 0.83], ["P", 0.95, 2, 5, 2.36, 2.46, 17.6, -0.77], ["P", 2.66, 2, 6, 2.41, 2.43, 14.4, -0.88], ["Mo", 2.67, 2, 6, 2.43, 2.46, 14.5, 0.85], ["Mo", "bulk", null, 6, 2.45, 2.45, 14.4, 0.81], ["P", "bulk", null, 6, 2.45, 2.45, 14.4, -0.81]]}, "r²SCAN_structure": {"about": "The relaxed bicrystal, in Cartesian Å. One boundary lies at z = 13.40, and the other at about 0.", "cell": [[5.604, 0.0, 0.0], [0.0, 3.181, 0.0], [0.0, 0.0, 26.797]], "atoms": ["P 2.86 0.80 0.95", "Mo 0.98 2.39 1.18", "P 5.54 0.80 2.66", "Mo 3.71 2.39 2.67", "P 2.73 0.80 4.25", "Mo 0.87 2.39 4.29", "Mo 3.68 2.39 5.86", "P 5.55 0.80 5.91", "P 2.75 0.80 7.49", "Mo 0.88 2.39 7.53", "Mo 3.67 2.39 9.11", "P 5.53 0.80 9.15", "Mo 0.91 2.39 10.73", "P 2.74 0.80 10.74", "Mo 3.78 2.39 12.22", "P 0.06 0.80 12.45", "P 2.74 2.39 14.35", "Mo 4.62 0.80 14.57", "P 0.06 2.39 16.06", "Mo 1.90 0.80 16.07", "P 2.88 2.39 17.65", "Mo 4.74 0.80 17.68", "Mo 1.93 0.80 19.26", "P 0.06 2.39 19.31", "P 2.86 2.39 20.89", "Mo 4.73 0.80 20.93", "Mo 1.94 0.80 22.51", "P 0.08 2.39 22.55", "Mo 4.70 0.80 24.13", "P 2.86 2.39 24.13", "Mo 1.82 0.80 25.62", "P 5.55 2.39 25.85"]}, "notes_on_the_results": {"doubts": ["In r²SCAN the cleaved cell is spin-polarised."]}, "run_times": ["search for the boundary's low forms, on the learned potential NEP89 (in LAMMPS) and the learned potential PET-MAD, 2 runs: 293 to 311 s each on 16 vCPUs (Intel Xeon).", "r²SCAN relaxation of the bulk, in our DFT code (2 atoms): 25 s on 16 vCPUs (AMD EPYC).", "r²SCAN relaxation of one form of the boundary, with single points of it and of the perfect crystal, in our DFT code (32 atoms): 111 s on 8 vCPUs (AMD EPYC).", "r²SCAN single points of the bicrystal and the perfect crystal, in our DFT code (32 atoms): 120 s on 16 vCPUs (AMD EPYC).", "search for the weakest cut, on the learned potential PET-MAD (32 atoms): 61 s on 16 vCPUs (AMD EPYC).", "r²SCAN relaxation and single point of the cleaved cell, in our DFT code (32 atoms): 427 s on 16 vCPUs (AMD EPYC).", "PBEsol relaxation of the bulk, in our DFT code (2 atoms): 21 s on 16 vCPUs (AMD EPYC).", "PBEsol single points of the bicrystal and the perfect crystal, in our DFT code (32 atoms): 85 s on 8 vCPUs (AMD EPYC).", "PBEsol single point of the cleaved cell, in our DFT code (32 atoms): 62 s on 16 vCPUs (AMD EPYC).", "RPBE relaxation of the bulk, in our DFT code (2 atoms): 25 s on 16 vCPUs (AMD EPYC).", "RPBE single points of the bicrystal and the perfect crystal, in our DFT code (32 atoms): 94 s on 8 vCPUs (AMD EPYC).", "RPBE single point of the cleaved cell, in our DFT code (32 atoms): 85 s on 16 vCPUs (AMD EPYC)."]}